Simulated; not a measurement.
{"material": "P6₃/mmc WSe₂(0001) on Pnma MgB₄(100)", "family": "junctions of semiconductors and insulators", "design": {"substrate": "MgB4", "film": "WSe2", "fit": 1}, "method": "One abrupt interface between two stoichiometric slabs in vacuum, at 0 K, with the film strained to the substrate. Indices are on the axes of each space group's standard setting. Each crystal was relaxed beforehand in r²SCAN+rVV10 in VASP. The learned potential PET-MAD ranked its faces and endings, and with D3 chose the arrangement, and but for magnetic metals and some other magnets set the film's thinning and inner displacements and each slab's far face, which DFT holds as they are. r²SCAN+rVV10 in our DFT code (PAW, 480 eV, dipole correction) relaxed up to 6 Å on each side of the interface, and the same atoms of each slab alone, for up to three pairs of endings. The values are those of the pair with the highest work of separation less the cost of its two cuts, which is the potential's less what the bare slabs gain in DFT. Band edges are those of the unstrained bulk crystals in HSE06, plus any spin–orbit shift, lined up by the atoms' potentials in each slab's middle, and followed to the interface along any field there. The spin–orbit shifts of WSe₂ are from r²SCAN in VASP. A bare slab's levels follow its field only until a band edge reaches the Fermi level, but the dipole follows it all the way, as the joined cell's levels do.", "check_against_measurements": {"summary": "The valence offsets were compared with published measurements on 103 pairs, whatever face was measured, and the conduction offsets on 40, many of them derived from measured gaps. They were 0.91 and 0.93 eV off (root mean square). Half of the valence offsets were within 0.38 eV, but 19 missed by over 1 eV, and the worst by 3.9 eV. Sorted afterwards, those with a face that is said to be made neutral by a partly filled plane, or with a warning of a field, did no better than predicting no change, and those with a gap of over 6 eV were about 1.2 eV off. The work and the dipole are unchecked. About a fifth of the library was added after this comparison: most of its magnets, ordered alloys and semimetals, every crystal of over 24 atoms, and those with Pr, Nd or a noble gas.", "properties": {"valence offset": {"bar": "missed, with a mean error in a change of 0.92 eV, against a bar of 0.35 and 1.76 for predicting no change", "least_change_taken_as_resolved": "0.95 eV"}, "conduction offset": {"bar": "missed, with a mean error in a change of 0.70 eV, against a bar of 0.35 and 1.42 for predicting no change", "least_change_taken_as_resolved": "0.95 eV"}}}, "warnings": ["Nothing tests how far the two crystals would react in time, or whether this interface could be grown. Other faces, endings or oxygen contents can give very different values."], "caution": "Some of these results are doubtful; see the notes after them.", "substrate": {"formula": "MgB4", "space_group": "Pnma", "lattice_lengths_A": [5.467, 4.377, 7.393], "face": "(100)", "cells_in_the_ending": 1, "outer_planes_before_relaxing": "MgB, B₂ at 0.5 Å, B at 1.0 Å, B at 1.3 Å", "on_the_relaxed_bare_face": "each element's outermost atom lies at a depth of 0.0 Å for B and 0.1 Å for Mg", "hse06_gap_eV": 0.66, "r2scan_rvv10_gap_without_spin_orbit_coupling_eV": 0.44, "spin_orbit_coupling_included": false, "bare_ionisation_energy_eV": null, "bare_electron_affinity_eV": null}, "film": {"formula": "WSe2", "space_group": "P6_3/mmc", "lattice_lengths_A": [3.299, 3.299, 13.083], "face": "(0001)", "cells_in_the_ending": 1, "outer_planes_before_relaxing": "Se, W at 1.7 Å", "on_the_relaxed_bare_face": "each element's outermost atom lies at a depth of 0.0 Å for Se and 1.7 Å for W", "note": "The lattice lengths are the unstrained crystal's, and the bare levels the strained film's.", "hse06_gap_eV": 1.4, "r2scan_rvv10_gap_without_spin_orbit_coupling_eV": 1.12, "spin_orbit_coupling_included": true, "bare_ionisation_energy_eV": 5.07, "bare_electron_affinity_eV": 3.67}, "fit": "7 cells of WSe₂(0001) on 2 of MgB₄(100), with [1-540] along [011], in 64.7 Å² and 244 atoms; the film is strained by +0.3% and −2.2% in the plane and +0.9% along its normal", "values": {"valence_offset_eV": -1.76, "conduction_offset_eV": -1.02, "work_of_separation_J_per_m2": 0.44, "shortest_distance_across_A": 2.92, "interface_dipole_eV": 0.29, "alignment": "a broken gap (type III), with the lower conduction edge in WSe₂ and the higher valence edge in MgB₄"}, "standard_errors": {"valence_offset_eV": 0.2, "conduction_offset_eV": 0.2, "interface_dipole_eV": 0.2}, "definitions": {"valence_offset_eV": "The film's valence edge less the substrate's.", "conduction_offset_eV": "The film's conduction edge less the substrate's.", "work_of_separation_J_per_m2": "The energy to part the interface into two relaxed slabs, with the film still strained.", "shortest_distance_across_A": "The shortest distance between an atom of the substrate and one of the film.", "interface_dipole_eV": "How far joining raises the film's levels against the substrate's, from where a common vacuum level puts them.", "standard_errors": "Rough allowances for tied endings, a field in a slab, charge in r²SCAN's bands or a semimetal's gap on the k-mesh. They aren't statistical, and leave out the method's own error."}, "search": ["the learned potential PET-MAD, with D3's dispersion, relaxed 32 placings, and has a work of separation of 0.58 J/m² for this one", "MgB₄ ends, before relaxing and in one cell of its face, in MgB, B₂ at 0.5 Å, B at 1.0 Å, B at 1.3 Å", "WSe₂ ends, before relaxing and in one cell of its face, in Se, W at 1.7 Å"], "other_endings": [], "bonding": "shortest distance across 2.92 Å (Se–Mg, the film's atom first); contacts within 1.17 times their covalent radii and 0.7 Å of both atoms' shortest: Se–Mg 1.5 per nm² at 2.92 Å", "structure": {"cell_A": [[4.377, 7.393, 0.0], [-4.377, 7.393, 0.0], [0.0, 0.0, 60.48]], "symbols": "Mg B B B B B B B B Mg Mg B B B B B B B B Mg Mg B B B B B B B B Mg Mg B B B B B B B B Mg Mg B B B B B B B B Mg Mg B B B B B B B B Mg Mg B B B B B B B B Mg Mg B B B B B B B B Mg Mg B B B B B B B B Mg Mg B B B B B B B B Mg Mg B B B B B B B B Mg Mg B B B B B B B B Mg Mg B B B B B B B B Mg Mg B B B B B B B B Mg Mg B B B B B B B B Mg Mg B B B B B B B B Mg Se W Se Se W Se Se W Se Se W Se Se W Se Se W Se Se W Se Se W Se Se W Se Se W Se Se W Se Se W Se Se W Se Se W Se Se W Se Se W Se Se W Se Se W Se Se W Se Se W Se Se W Se Se W Se Se W Se Se W Se Se W Se Se W Se Se W Se Se W Se", "substrate_atoms": 160, "positions_from_the_learned_potential_A": [[1.1, 6.39, 6.99], [1.09, 2.84, 7.0], [0.28, 4.25, 7.03], [1.9, 4.25, 7.03], [-3.28, 8.63, 7.49], [-1.1, 12.44, 7.46], [-0.26, 7.94, 8.25], [-1.93, 7.94, 8.24], [3.28, 6.38, 8.54], [-1.1, 10.11, 8.21], [1.1, 4.65, 9.3], [-3.28, 8.48, 9.31], [0.25, 6.91, 9.62], [1.93, 6.91, 9.62], [1.09, 2.53, 10.18], [3.28, 6.22, 10.39], [-0.26, 10.62, 10.9], [-1.93, 10.62, 10.9], [-1.09, 12.18, 11.36], [-1.09, 8.42, 11.4], [1.09, 6.37, 11.89], [1.09, 2.6, 11.93], [0.25, 4.16, 12.38], [1.93, 4.16, 12.38], [-3.28, 8.52, 12.85], [-1.09, 12.22, 13.18], [-0.25, 7.86, 13.65], [-1.93, 7.86, 13.65], [3.28, 6.3, 14.1], [-1.09, 10.06, 14.14], [1.09, 4.72, 14.63], [-3.28, 8.49, 14.67], [0.25, 6.93, 15.11], [1.93, 6.93, 15.11], [1.09, 2.57, 15.59], [3.28, 6.27, 15.91], [-0.25, 10.63, 16.39], [-1.93, 10.63, 16.39], [-1.09, 12.18, 16.83], [-1.09, 8.42, 16.87], [1.09, 6.37, 17.36], [1.09, 2.6, 17.4], [0.25, 4.16, 17.85], [1.93, 4.16, 17.85], [-3.28, 8.52, 18.32], [-1.09, 12.22, 18.64], [-0.25, 7.86, 19.12], [-1.93, 7.86, 19.12], [3.28, 6.3, 19.56], [-1.09, 10.06, 19.61], [1.09, 4.72, 20.09], [-3.28, 8.49, 20.14], [0.25, 6.93, 20.58], [1.93, 6.93, 20.58], [1.09, 2.57, 21.06], [3.28, 6.27, 21.38], [-0.25, 10.63, 21.85], [-1.93, 10.63, 21.85], [-1.09, 12.18, 22.3], [-1.09, 8.42, 22.34], [1.1, 6.38, 22.94], [1.09, 2.62, 22.9], [0.26, 4.17, 23.33], [1.93, 4.17, 23.34], [-3.28, 8.57, 23.85], [-1.09, 12.26, 24.07], [-0.25, 7.88, 24.62], [-1.93, 7.88, 24.61], [3.29, 6.32, 24.95], [-1.06, 10.1, 24.98], [1.11, 4.72, 26.02], [-3.28, 8.43, 25.69], [0.26, 6.9, 26.03], [1.94, 6.89, 26.03], [1.09, 2.4, 26.72], [3.29, 6.18, 26.76], [-0.28, 10.56, 27.2], [-1.9, 10.56, 27.18], [-1.1, 11.97, 27.27], [-1.04, 8.37, 27.64], [-3.28, 6.39, 6.99], [1.09, 10.24, 7.0], [0.28, 11.64, 7.03], [-2.47, 4.25, 7.03], [1.09, 8.63, 7.49], [-1.1, 5.04, 7.46], [-0.26, 0.55, 8.25], [2.45, 7.94, 8.24], [-1.1, 6.38, 8.54], [-1.1, 2.72, 8.21], [1.1, 12.04, 9.3], [1.09, 8.48, 9.31], [0.25, 14.3, 9.62], [-2.44, 6.91, 9.62], [1.09, 9.92, 10.18], [-1.1, 6.22, 10.39], [-0.26, 3.22, 10.9], [2.45, 10.62, 10.9], [-1.09, 4.79, 11.36], [3.28, 8.42, 11.4], [-3.28, 6.37, 11.89], [1.09, 10.0, 11.93], [0.25, 11.55, 12.38], [-2.44, 4.16, 12.38], [1.09, 8.52, 12.85], [-1.09, 4.82, 13.18], [-0.25, 0.46, 13.65], [2.44, 7.86, 13.65], [-1.09, 6.3, 14.1], [-1.09, 2.67, 14.14], [1.09, 12.12, 14.63], [1.09, 8.49, 14.67], [0.25, 14.32, 15.11], [-2.44, 6.93, 15.11], [1.09, 9.96, 15.59], [-1.09, 6.27, 15.91], [-0.25, 3.23, 16.39], [2.44, 10.63, 16.39], [-1.09, 4.79, 16.83], [3.28, 8.42, 16.87], [-3.28, 6.37, 17.36], [1.09, 10.0, 17.4], [0.25, 11.55, 17.85], [-2.44, 4.16, 17.85], [1.09, 8.52, 18.32], [-1.09, 4.82, 18.64], [-0.25, 0.46, 19.12], [2.44, 7.86, 19.12], [-1.09, 6.3, 19.56], [-1.09, 2.67, 19.61], [1.09, 12.12, 20.09], [1.09, 8.49, 20.14], [0.25, 14.32, 20.58], [-2.44, 6.93, 20.58], [1.09, 9.96, 21.06], [-1.09, 6.27, 21.38], [-0.25, 3.23, 21.85], [2.44, 10.63, 21.85], [-1.09, 4.79, 22.3], [3.28, 8.42, 22.34], [-3.28, 6.37, 22.94], [1.09, 10.02, 22.9], [0.26, 11.57, 23.34], [-2.44, 4.18, 23.33], [1.1, 8.57, 23.85], [-1.09, 4.87, 24.07], [-0.25, 0.49, 24.62], [2.44, 7.88, 24.61], [-1.09, 6.32, 24.96], [-1.1, 2.72, 24.94], [1.09, 12.12, 26.08], [1.1, 8.43, 25.7], [0.26, 14.28, 26.02], [-2.44, 6.9, 26.03], [1.1, 9.79, 26.75], [-1.09, 6.2, 26.78], [-0.28, 3.19, 27.12], [2.49, 10.57, 27.15], [-1.09, 4.6, 27.27], [3.31, 8.41, 27.49], [-2.22, 4.81, 53.49], [-0.36, 4.46, 51.81], [-2.23, 4.81, 50.14], [-0.36, 4.46, 46.82], [-2.23, 4.81, 45.15], [-0.36, 4.46, 43.47], [-2.23, 4.81, 40.22], [-0.36, 4.46, 38.55], [-2.23, 4.81, 36.87], [-0.41, 4.47, 33.54], [-2.28, 4.82, 31.88], [-0.41, 4.48, 30.21], [0.28, 2.7, 53.49], [-2.23, 9.74, 51.81], [0.28, 2.7, 50.14], [-2.23, 9.74, 46.82], [0.27, 2.69, 45.15], [-2.23, 9.74, 43.47], [0.27, 2.7, 40.22], [-2.24, 9.75, 38.55], [0.27, 2.7, 36.87], [-2.29, 9.75, 33.55], [0.22, 2.71, 31.86], [-2.28, 9.75, 30.22], [1.53, 9.03, 53.49], [3.39, 8.69, 51.81], [1.53, 9.03, 50.14], [3.4, 8.68, 46.82], [1.52, 9.03, 45.15], [3.39, 8.68, 43.47], [1.52, 9.04, 40.22], [3.39, 8.69, 38.55], [1.52, 9.04, 36.87], [3.34, 8.69, 33.53], [1.46, 9.05, 31.86], [3.34, 8.68, 30.22], [4.03, 6.92, 53.49], [-2.86, 6.57, 51.81], [4.03, 6.92, 50.14], [-2.86, 6.57, 46.82], [4.03, 6.92, 45.15], [-2.86, 6.57, 43.47], [4.02, 6.92, 40.22], [-2.86, 6.58, 38.55], [4.02, 6.92, 36.87], [-2.92, 6.58, 33.55], [3.97, 6.91, 31.87], [-2.91, 6.58, 30.19], [0.9, 5.87, 53.49], [2.77, 5.52, 51.81], [0.9, 5.86, 50.14], [2.77, 5.51, 46.82], [0.9, 5.86, 45.15], [2.77, 5.51, 43.47], [0.89, 5.87, 40.22], [2.76, 5.52, 38.55], [0.89, 5.87, 36.87], [2.71, 5.52, 33.55], [0.84, 5.87, 31.86], [2.72, 5.51, 30.2], [-0.97, 11.15, 53.49], [0.89, 10.8, 51.81], [-0.98, 11.14, 50.14], [0.89, 10.8, 46.82], [-0.98, 11.14, 45.15], [0.89, 10.8, 43.47], [-0.98, 11.15, 40.22], [0.89, 10.8, 38.55], [-0.98, 11.15, 36.87], [0.84, 10.8, 33.55], [-1.03, 11.15, 31.88], [0.84, 10.82, 30.22], [-1.6, 7.98, 53.49], [0.27, 7.63, 51.81], [-1.6, 7.98, 50.14], [0.27, 7.63, 46.82], [-1.6, 7.97, 45.15], [0.27, 7.63, 43.47], [-1.61, 7.98, 40.22], [0.26, 7.63, 38.55], [-1.61, 7.98, 36.87], [0.21, 7.64, 33.54], [-1.66, 7.98, 31.88], [0.21, 7.65, 30.19]], "relaxed_positions_A": [[1.1, 6.39, 6.99], [1.09, 2.84, 7.0], [0.28, 4.25, 7.03], [1.9, 4.25, 7.03], [-3.28, 8.63, 7.49], [-1.1, 12.44, 7.46], [-0.26, 7.94, 8.25], [-1.93, 7.94, 8.24], [3.28, 6.38, 8.54], [-1.1, 10.11, 8.21], [1.1, 4.65, 9.3], [-3.28, 8.48, 9.31], [0.25, 6.91, 9.62], [1.93, 6.91, 9.62], [1.09, 2.53, 10.18], [3.28, 6.22, 10.39], [-0.26, 10.62, 10.9], [-1.93, 10.62, 10.9], [-1.09, 12.18, 11.36], [-1.09, 8.42, 11.4], [1.09, 6.37, 11.89], [1.09, 2.6, 11.93], [0.25, 4.16, 12.38], [1.93, 4.16, 12.38], [-3.28, 8.52, 12.85], [-1.09, 12.22, 13.18], [-0.25, 7.86, 13.65], [-1.93, 7.86, 13.65], [3.28, 6.3, 14.1], [-1.09, 10.06, 14.14], [1.09, 4.72, 14.63], [-3.28, 8.49, 14.67], [0.25, 6.93, 15.11], [1.93, 6.93, 15.11], [1.09, 2.57, 15.59], [3.28, 6.27, 15.91], [-0.25, 10.63, 16.39], [-1.93, 10.63, 16.39], [-1.09, 12.18, 16.83], [-1.09, 8.42, 16.87], [1.09, 6.37, 17.36], [1.09, 2.6, 17.4], [0.25, 4.16, 17.85], [1.93, 4.16, 17.85], [-3.28, 8.52, 18.32], [-1.09, 12.22, 18.64], [-0.25, 7.86, 19.12], [-1.93, 7.86, 19.12], [3.28, 6.3, 19.56], [-1.09, 10.06, 19.61], [1.09, 4.72, 20.09], [-3.28, 8.49, 20.14], [0.25, 6.93, 20.58], [1.93, 6.93, 20.58], [1.09, 2.57, 21.06], [3.28, 6.27, 21.38], [-0.25, 10.63, 21.85], [-1.93, 10.63, 21.85], [-1.09, 12.18, 22.3], [-1.09, 8.42, 22.34], [1.09, 6.33, 23.05], [1.1, 2.63, 22.89], [0.25, 4.18, 23.3], [1.93, 4.18, 23.3], [-3.28, 8.58, 23.85], [-1.1, 12.26, 24.06], [-0.25, 7.89, 24.64], [-1.93, 7.89, 24.64], [3.29, 6.3, 24.96], [-1.09, 10.19, 24.99], [1.09, 4.92, 26.9], [-3.27, 8.44, 25.69], [0.26, 6.86, 25.99], [1.93, 6.87, 25.99], [1.1, 2.36, 26.8], [3.29, 6.14, 26.77], [-0.29, 10.5, 27.34], [-1.9, 10.49, 27.32], [-1.11, 11.92, 27.36], [-1.07, 8.33, 27.46], [-3.28, 6.39, 6.99], [1.09, 10.24, 7.0], [0.28, 11.64, 7.03], [-2.47, 4.25, 7.03], [1.09, 8.63, 7.49], [-1.1, 5.04, 7.46], [-0.26, 0.55, 8.25], [2.45, 7.94, 8.24], [-1.1, 6.38, 8.54], [-1.1, 2.72, 8.21], [1.1, 12.04, 9.3], [1.09, 8.48, 9.31], [0.25, 14.3, 9.62], [-2.44, 6.91, 9.62], [1.09, 9.92, 10.18], [-1.1, 6.22, 10.39], [-0.26, 3.22, 10.9], [2.45, 10.62, 10.9], [-1.09, 4.79, 11.36], [3.28, 8.42, 11.4], [-3.28, 6.37, 11.89], [1.09, 10.0, 11.93], [0.25, 11.55, 12.38], [-2.44, 4.16, 12.38], [1.09, 8.52, 12.85], [-1.09, 4.82, 13.18], [-0.25, 0.46, 13.65], [2.44, 7.86, 13.65], [-1.09, 6.3, 14.1], [-1.09, 2.67, 14.14], [1.09, 12.12, 14.63], [1.09, 8.49, 14.67], [0.25, 14.32, 15.11], [-2.44, 6.93, 15.11], [1.09, 9.96, 15.59], [-1.09, 6.27, 15.91], [-0.25, 3.23, 16.39], [2.44, 10.63, 16.39], [-1.09, 4.79, 16.83], [3.28, 8.42, 16.87], [-3.28, 6.37, 17.36], [1.09, 10.0, 17.4], [0.25, 11.55, 17.85], [-2.44, 4.16, 17.85], [1.09, 8.52, 18.32], [-1.09, 4.82, 18.64], [-0.25, 0.46, 19.12], [2.44, 7.86, 19.12], [-1.09, 6.3, 19.56], [-1.09, 2.67, 19.61], [1.09, 12.12, 20.09], [1.09, 8.49, 20.14], [0.25, 14.32, 20.58], [-2.44, 6.93, 20.58], [1.09, 9.96, 21.06], [-1.09, 6.27, 21.38], [-0.25, 3.23, 21.85], [2.44, 10.63, 21.85], [-1.09, 4.79, 22.3], [3.28, 8.42, 22.34], [-3.28, 6.33, 23.06], [1.1, 10.03, 22.89], [0.25, 11.57, 23.3], [-2.44, 4.18, 23.3], [1.1, 8.59, 23.86], [-1.09, 4.86, 24.05], [-0.25, 0.49, 24.64], [2.44, 7.89, 24.64], [-1.09, 6.3, 24.96], [-1.12, 2.79, 24.97], [1.09, 12.38, 27.1], [1.1, 8.45, 25.71], [0.27, 14.25, 25.99], [-2.44, 6.85, 25.98], [1.09, 9.76, 26.86], [-1.09, 6.14, 26.76], [-0.29, 3.1, 27.25], [2.48, 10.5, 27.32], [-1.09, 4.52, 27.33], [3.28, 8.34, 27.47], [-2.31, 4.79, 53.58], [-0.44, 4.44, 51.9], [-2.31, 4.79, 50.23], [-0.44, 4.44, 46.92], [-2.31, 4.79, 45.24], [-0.44, 4.44, 43.56], [-2.32, 4.79, 40.32], [-0.45, 4.45, 38.64], [-2.32, 4.79, 36.96], [-0.5, 4.44, 33.73], [-2.37, 4.79, 32.05], [-0.5, 4.45, 30.38], [0.19, 2.68, 53.58], [-2.32, 9.72, 51.9], [0.19, 2.68, 50.23], [-2.32, 9.72, 46.92], [0.19, 2.67, 45.24], [-2.32, 9.72, 43.56], [0.18, 2.68, 40.32], [-2.33, 9.73, 38.64], [0.18, 2.68, 36.96], [-2.38, 9.72, 33.73], [0.14, 2.68, 32.05], [-2.38, 9.72, 30.38], [1.44, 9.01, 53.58], [3.31, 8.67, 51.9], [1.44, 9.01, 50.23], [3.31, 8.66, 46.92], [1.44, 9.01, 45.24], [3.31, 8.66, 43.56], [1.43, 9.02, 40.32], [3.3, 8.67, 38.64], [1.43, 9.02, 36.96], [3.25, 8.66, 33.71], [1.38, 9.03, 32.04], [3.25, 8.65, 30.37], [3.94, 6.9, 53.58], [-2.94, 6.55, 51.9], [3.94, 6.9, 50.23], [-2.94, 6.55, 46.92], [3.94, 6.9, 45.24], [-2.94, 6.55, 43.56], [3.93, 6.91, 40.32], [-2.95, 6.56, 38.64], [3.93, 6.9, 36.96], [-3.0, 6.55, 33.73], [3.88, 6.89, 32.05], [-3.01, 6.54, 30.36], [0.82, 5.85, 53.58], [2.68, 5.5, 51.9], [0.81, 5.84, 50.23], [2.68, 5.5, 46.92], [0.81, 5.84, 45.24], [2.68, 5.5, 43.56], [0.81, 5.85, 40.32], [2.68, 5.5, 38.64], [0.81, 5.85, 36.96], [2.62, 5.49, 33.73], [0.76, 5.85, 32.05], [2.62, 5.49, 30.37], [-1.06, 11.13, 53.58], [0.81, 10.78, 51.9], [-1.06, 11.13, 50.23], [0.81, 10.78, 46.92], [-1.06, 11.12, 45.24], [0.81, 10.78, 43.56], [-1.07, 11.13, 40.32], [0.8, 10.78, 38.64], [-1.07, 11.13, 36.96], [0.75, 10.78, 33.73], [-1.12, 11.12, 32.05], [0.75, 10.79, 30.37], [-1.69, 7.96, 53.58], [0.18, 7.61, 51.9], [-1.69, 7.96, 50.23], [0.18, 7.61, 46.92], [-1.69, 7.96, 45.24], [0.18, 7.61, 43.56], [-1.69, 7.96, 40.32], [0.18, 7.61, 38.64], [-1.69, 7.96, 36.96], [0.12, 7.62, 33.72], [-1.75, 7.96, 32.05], [0.12, 7.62, 30.36]], "largest_force_eV_per_A": 0.049}, "notes_on_the_results": {"warnings": ["The slab of MgB₄ carries a field, by which its levels are put 0.27 eV higher at the interface than in its middle. The values are less sure for that.", "Alone, the slab of MgB₄ has states deep in its gap, as a face that isn't fully reconstructed does. Its bare levels, the dipole and the work may therefore be far from a real surface's, and so may the line-up where the crystals hardly bond.", "In r²SCAN's narrower gaps the two crystals' bands overlap, so charge that passes between them may make the offsets too small.", "The joined cell has rearranged, moving an atom of Mg in MgB₄ by 1.6 Å, and another search could end elsewhere.", "Alone, the slab of MgB₄ has rearranged, moving an atom of Mg by 1.4 Å, much as in the joined cell. Its bare levels are that slab's, and the work is measured against it."], "why_null": "Values of bare_ionisation_energy_eV and bare_electron_affinity_eV that aren't known to be sound are left out."}, "run_times": ["structure search with the learned potential PET-MAD and D3 (244 atoms): 613 s on 16 vCPUs (AMD EPYC).", "r²SCAN+rVV10 potentials and edges of a bulk crystal in our DFT code, 2 runs (6 to 20 atoms): 4 to 6 s each on 16 vCPUs (AMD EPYC).", "HSE06 band edges of a bulk crystal in our DFT code, 2 runs (6 to 20 atoms): 6 to 15 s each on 16 vCPUs (AMD EPYC).", "r²SCAN+rVV10 relaxation of a slab in our DFT code, 3 runs (84 to 244 atoms): 120 to 1,405 s each on 16 vCPUs (Intel Xeon).", "r²SCAN+rVV10 single point of a slab in our DFT code, 3 runs (84 to 244 atoms): 135 to 1,107 s each on 16 vCPUs (Intel Xeon).", "HSE06 band edges of MgB₄, at listed points and over the zone, in our DFT code (20 atoms): 13 s on 16 vCPUs (AMD EPYC).", "HSE06 band edges of WSe₂, at listed points and over the zone, in our DFT code (6 atoms): 14 s on 16 vCPUs (AMD EPYC)."]}